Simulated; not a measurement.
{"formula": "Cs5PaSe5", "space_group": "C2", "property": "orbital make-up of the electronic states", "method": {"name": "r²SCAN+rVV10, with Löwdin's projections of the states", "program": "our DFT code", "known_error": "In our tests on 61 crystals, our DFT code and VASP agreed within 0.05 eV on a centre and 1 point on a share nine times in ten, but another choice of orbitals often changes a share by 10 to 60% of itself, and typically moves a centre by 0.1 eV, or by 0.3 for an early metal's d and 0.7 for a metal's p."}, "notes": ["Our DFT code projects the states on free atoms' orbitals, made orthogonal by Löwdin's method, and our own script averages over energy, so counts and shares are approximate.", "A shell's centre is the mean energy of the middle 80% of its filled states, over all its element's atoms, and its marks are the means around their 10% and 90% points. Its count includes its share of the bonds, so a formally empty shell has one too.", "Energies are from the valence-band top, and states are counted down to −12 eV, or −17 for Cs 5p, Pa 6d and Se 4p. A shell may have gaps between its marks, so its centre is a mean and needn't be a level. Weight in a distant band can pull a mark far out, and the centre too.", "In reality the 5f states of Pa are much changed by spin–orbit coupling and by correlation, which are left out, so their figures are only a rough guide.", "The shares of the highest filled and the lowest empty state are means over any states that are degenerate with them. Those within 0.3 eV can differ, since a flatter band nearby can outweigh that state.", "The rest of the states lies in shells that aren't named, such as most elements' outer s, or in no orbital, as between the atoms. Most metals' empty p shells aren't projected on, so their neighbours' counts and shares take in part of that weight.", "The empty d shell of Cs isn't projected on, so the other atoms' shares take in part of that weight.", "The d shell of Pa is wide enough to take in part of the neighbours' states, so its weight in the filled states can be too high.", "These states are calculated without spin–orbit coupling, which would split Cs 5p and Se 4p.", "The remaining notes are on the crystal's structure and ground state.", "Few compounds of Pa have been made, so a missing competing phase is likelier than usual.", "The gap in r²SCAN+rVV10 is typically 20 to 30% too narrow, by our tests.", "With spin–orbit coupling a gap in r²SCAN+rVV10 is usually too narrow, so it needn't be nearer the real one than the gap without."], "caution": "The crystal's structure or ground state is in some doubt; see the notes after the results.", "values": {"filled_shells": {"Cs 5p": {"electrons_per_atom": 6.0, "centre_eV": -8.33, "lower_mark_eV": -8.8, "upper_mark_eV": -8.0}, "Pa 6d": {"electrons_per_atom": 2.8, "centre_eV": null, "lower_mark_eV": null, "upper_mark_eV": -1.2}, "Pa 5f": {"electrons_per_atom": 1.6, "centre_eV": -0.68, "lower_mark_eV": -1.9, "upper_mark_eV": -0.4}, "Se 4p": {"electrons_per_atom": 4.9, "centre_eV": -1.02, "lower_mark_eV": -2.0, "upper_mark_eV": -0.3}}, "shares_within_0.3_eV_of_the_valence_band_top_percent": {"Se 4p": 94, "Pa 5f": 1, "the rest": 5}, "shares_within_0.3_eV_of_the_conduction_band_bottom_percent": {"Pa 5f": 90, "Se 4p": 6, "Pa 6d": 1, "the rest": 3}, "shares_of_the_highest_filled_state_percent": {"Se 4p": 94, "Pa 5f": 1, "the rest": 5}, "shares_of_the_lowest_empty_state_percent": {"Pa 5f": 97, "the rest": 3}}, "structure": {"cell": {"a": 15.954, "b": 6.768, "c": 9.183, "beta": 110.33}, "sites": [["Cs", "2a", 0, 0, 0], ["Cs", "4c", 0.1681, 0.6276, 0.3138], ["Cs", "4c", 0.2019, 0.6679, 0.8057], ["Pa", "2b", 0, 0.1977, 0.5], ["Se", "2b", 0, 0.5973, 0.5], ["Se", "4c", 0.1304, 0.1289, 0.3755], ["Se", "4c", 0.1301, 0.1716, 0.7926]], "relaxed_in": "r²SCAN+rVV10", "starting_structure": "a guess, made by putting other elements into another crystal's structure, and relaxing or resizing it with learned potentials"}, "ground_state": {"method": "r²SCAN+rVV10", "program": "our DFT code", "energy_above_hull_meV_per_atom": 14, "magnetic_order": "none"}, "notes_on_the_results": {"notes": ["Part of Pa 6d lies far down, among the s bands, which pull its lower mark down to −11.3 eV, and can pull its centre too, which comes out at −2.82 eV, so neither is given as a value.", "The highest energy at which Cs 5p holds most of the states is −7.96 eV, and the next band begins 5.65 eV above that.", "The remaining notes are on the crystal's structure and ground state.", "The crystal's relaxation moved far from the starting structure."]}, "run_times": {"this_property": ["Our DFT code, r²SCAN+rVV10 single point with density of states (11 atoms, 48 k-points, 567-point k-mesh for the density of states): 2.9 min on 16 vCPUs (Intel Xeon)."]}}